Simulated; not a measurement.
{"series": "Thermal ALD on NiSi(111) from Ni(tmeda)Cl2", "what_changes": "the co-reactant", "about": "These values are gathered from the members' own records, and the series may have further members that aren't given here. A pair of members is compared in the methods that have both. The methods disagree on it if two put it in opposite orders, each by more than any stated margin, and it's otherwise too close to tell if one is within that margin. Signs are counted likewise. A percentage is null where the mean size is within the margin. Agreement between methods doesn't show that they're right.", "quantities": [{"quantity": "the lowest temperature at which the film grows, limited or not, in K", "methods_and_checks": ["Our own mean-field simulations of thermal ALD on one face of the film, every 25 °C from 50 to 650 °C, with rate constants from plane-wave DFT: rev-vdW-DF2's structures and vibrations, and each functional's single points. The model has only the film's own surface and buries free carbon only where a quantity says so, so it can miss the decomposition that ends a real window. It assumes that by-products never return, so that an uphill cycle can run, that a dose of Si or B limits itself, and that just one layer of a compound film can react in a cycle, and mixes freely. It also assumes that H and a co-reactant's own species don't crowd the precursor's, though in DFT's layers they do. Many windows rest on that, so a note gives rev-vdW-DF2's value with shared crowding where it differs. Each cycle has its own list of steps, whose choice can change a carbon-bearing precursor's growth hundreds of times, and decide whether there is any. A full layer can jam, since a step's products need their whole size in it, which can give a false lack of growth. Growth can be very sensitive to those sizes: making one residue 7% smaller cut one cycle's a hundredfold, and giving fragments that differ only in H their own sizes, in place of one, moved some onsets by over 200 K, in several functionals alike. Growth counts as the film's where it's near its composition, the precursor doesn't go on depositing with its residues, and no one foreign solid stays favoured, with over one atom a nm² of its foreign elements on the face, through all the doses (in unlimited growth, the precursor's) of the last cycle, or of most of the last ones where they swing. One usually is after some dose, so a real film may be impure. Growth doesn't count as self-limited where a longer dose of the precursor, or of a co-reactant with Al or Zn, was found to raise the deposit steeply, to several layers. All four functionals put every checked deposition from a halide, a carbonyl or RuO4 too far uphill, by about half of its enthalpy's mean size, so a lack of growth, or etching, may be false even where they agree. This model missed our pass mark against published processes (70% of each outcome right, and temperatures within 50 K, better than guessing their median and 75% in order). So did an earlier version, whose cases guided its changes. It ran at its own doses, on flat faces, and is fitted to no case, but wasn't built blind to any. Growth counted, self-limited or not, at any temperature that the paper tried, unless one foreign solid stayed favoured. The figures are rev-vdW-DF2's. Its new cases are too few for a pass. Of 6 processes that grew the metal, it grew it in 3, but all of those are just old cases with one more dose. In 6 that grew an oxide or a nitride, it grew no metal, but nothing else either. For 7 precursors, its temperatures of decomposition were a mean 219 K from the published ones (42% of the absolute temperature; +162 K with its sign), or 120 K (23%; +40 K) if their carbon can become graphite, against 85 K for guessing their median. Many of the published ones are only upper bounds, and one is disputed. On the old cases, which are no test of the changes, it grew the metal in 19 of the 24 that did (RPBE in 4, and rev-vdW-DF2 in 2 if every adsorbate crowds every other), and wrongly in 3 of the 11 that didn't. It was off by 78 K (16%; +58 K) in 18 lowest reported temperatures of growth, against 47 K for guessing, and by 267 K (50%; +255 K) in 8 of decomposition, or 126 K (24%; +37 K) with graphite, against 86 K. Temperatures outside 50 to 650 °C count as those ends, and without graphite 9 of the 15 precursors didn't decompose below 650 °C. Most of the processes that grew the metal burn the ligands of Ru, Rh or Ir, and none confirms the model's growth from a chloride, or of a silicide or an aluminide. The model also missed our pass mark on published processes for Co, Cu, Ni, Pt, W and four nitrides, with no silicide or aluminide among them. They were listed beforehand, but the model was then changed after runs on closely related cycles, and a few weren't calculated. In rev-vdW-DF2 it grew the metal in 13 of 15 that did (7 if every adsorbate crowds every other, and 4 in RPBE), though two of those were only a Cu precursor's own decomposition. The count stayed at 13 until more of nitrogen's steps were added, which made it 14, but that came after these results had been seen, so the gain is no test. It grew the metal in just 2 of 12 more that had been set aside as poorer tests. It grew a conducting nitride in 2 of 10 that did, and only from 450 °C. Of 28 that gave an oxide, another nitride or nothing, it wrongly grew the conductor in 11 (4 with that crowding), and nothing in 14. With O₂ or O₃ as the only co-reactant, all 12 processes of Co, Cu, Ni and W really gave oxides, but it gave the metal in 7. It was off by a mean 122 K (23% of the absolute temperature; +89 K with its sign) in 11 lowest reported temperatures of growth, most of all on the nitrides, against 79 K for guessing their median. In 11 temperatures of decomposition, many only bounds and none on Cu or Ni, it was off by 264 K (51%; +264 K), or 135 K (26%; +84 K) with graphite, against 66 K. Those figures count as 650 °C the 2 that didn't grow below that, and the 7 that didn't decompose (1 with graphite)."], "members": [{"member": "Si2Cl6 and then H2", "note": "None up to 923 K in rev-vdW-DF2, r²SCAN+rVV10, optB88-vdW and RPBE. Any metal from the precursor by itself grows at this compound face's rates, though it would soon cover the face, so such growth may be false. The precursor's carbon has no sink in the model's main runs, so any that stays shuts the face, and limits the growth by assumption. A lack of deposition by the precursor alone, or a window's upper end, is therefore no sign that it's stable. In the other limit, if its carbon can also become graphite with no barrier, which may be too easy, the precursor alone first goes on depositing at 650 °C in rev-vdW-DF2. Each functional takes free Ni(tmeda)Cl2 at its own lowest spin, with 0 unpaired electrons in rev-vdW-DF2, but 2 in r²SCAN+rVV10 and 2 in RPBE. On the face they all began from rev-vdW-DF2's spin, so one that favours another may bind it too weakly, by up to several tenths of an eV. In rev-vdW-DF2 at 200 to 225 °C a dose converts or removes nearly all of the main solid in the one layer within reach, so with a deeper reach it might go on."}, {"member": "Si2H6", "note": "With shared crowding, none. At 125 °C in rev-vdW-DF2; 525 to 550 and 650 °C in RPBE the deposit's ratio of Si to Ni is over an eighth off 1, so some or all of it is another silicide or the metal, though it counts as NiSi. Any metal from the precursor by itself grows at this compound face's rates, though it would soon cover the face, so such growth may be false. The precursor's carbon has no sink in the model's main runs, so any that stays shuts the face, and limits the growth by assumption. A lack of deposition by the precursor alone, or a window's upper end, is therefore no sign that it's stable. In the other limit, if its carbon can also become graphite with no barrier, which may be too easy, the precursor alone first goes on depositing at 650 °C in rev-vdW-DF2. Each functional takes free Ni(tmeda)Cl2 at its own lowest spin, with 0 unpaired electrons in rev-vdW-DF2, but 2 in r²SCAN+rVV10 and 2 in RPBE. On the face they all began from rev-vdW-DF2's spin, so one that favours another may bind it too weakly, by up to several tenths of an eV. In rev-vdW-DF2 at 175 to 400 °C a dose converts or removes nearly all of the main solid in the one layer within reach, so with a deeper reach it might go on.", "rev-vdW-DF2": 398.0, "r²SCAN+rVV10": 423.0, "optB88-vdW": 448.0, "RPBE": 798.0}, {"member": "Si3H8", "note": "With shared crowding, none. At 275 and 500 to 650 °C in RPBE the deposit's ratio of Si to Ni is over an eighth off 1, so some or all of it is another silicide or the metal, though it counts as NiSi. Any metal from the precursor by itself grows at this compound face's rates, though it would soon cover the face, so such growth may be false. The precursor's carbon has no sink in the model's main runs, so any that stays shuts the face, and limits the growth by assumption. A lack of deposition by the precursor alone, or a window's upper end, is therefore no sign that it's stable. In the other limit, if its carbon can also become graphite with no barrier, which may be too easy, the precursor alone first goes on depositing at 650 °C in rev-vdW-DF2. Each functional takes free Ni(tmeda)Cl2 at its own lowest spin, with 0 unpaired electrons in rev-vdW-DF2, but 2 in r²SCAN+rVV10 and 2 in RPBE. On the face they all began from rev-vdW-DF2's spin, so one that favours another may bind it too weakly, by up to several tenths of an eV.", "rev-vdW-DF2": 398.0, "r²SCAN+rVV10": 448.0, "optB88-vdW": 423.0, "RPBE": 548.0}, {"member": "SiCl4 and then H2", "note": "None up to 923 K in rev-vdW-DF2, r²SCAN+rVV10, optB88-vdW and RPBE. Any metal from the precursor by itself grows at this compound face's rates, though it would soon cover the face, so such growth may be false. The precursor's carbon has no sink in the model's main runs, so any that stays shuts the face, and limits the growth by assumption. A lack of deposition by the precursor alone, or a window's upper end, is therefore no sign that it's stable. In the other limit, if its carbon can also become graphite with no barrier, which may be too easy, the precursor alone first goes on depositing at 650 °C in rev-vdW-DF2. Each functional takes free Ni(tmeda)Cl2 at its own lowest spin, with 0 unpaired electrons in rev-vdW-DF2, but 2 in r²SCAN+rVV10 and 2 in RPBE. On the face they all began from rev-vdW-DF2's spin, so one that favours another may bind it too weakly, by up to several tenths of an eV."}, {"member": "SiH2Cl2", "note": "None up to 923 K in RPBE. With shared crowding, none. At 350 °C in rev-vdW-DF2; 425 to 475 °C in r²SCAN+rVV10 the deposit's ratio of Si to Ni is over an eighth off 1, so some or all of it is another silicide or the metal, though it counts as NiSi. Any metal from the precursor by itself grows at this compound face's rates, though it would soon cover the face, so such growth may be false. The precursor's carbon has no sink in the model's main runs, so any that stays shuts the face, and limits the growth by assumption. A lack of deposition by the precursor alone, or a window's upper end, is therefore no sign that it's stable. In the other limit, if its carbon can also become graphite with no barrier, which may be too easy, the precursor alone first goes on depositing at 650 °C in rev-vdW-DF2. Each functional takes free Ni(tmeda)Cl2 at its own lowest spin, with 0 unpaired electrons in rev-vdW-DF2, but 2 in r²SCAN+rVV10 and 2 in RPBE. On the face they all began from rev-vdW-DF2's spin, so one that favours another may bind it too weakly, by up to several tenths of an eV. At 200 °C in optB88-vdW, where no growth is given, Ni starts to deposit within 200 more cycles, though perhaps not as the pure film. A functional was run so long at one temperature at most, so growth may start late at others too. At 200 °C in rev-vdW-DF2 the cycles don't settle, but swing, and their mean is given. Such swings need the model's uniform layer, and may not be real. In rev-vdW-DF2 at 350 to 400 °C a dose converts or removes nearly all of the main solid in the one layer within reach, so with a deeper reach it might go on.", "rev-vdW-DF2": 623.0, "r²SCAN+rVV10": 698.0, "optB88-vdW": 648.0}, {"member": "SiH2I2", "note": "With shared crowding, 623 K. At 325 and 475 °C in rev-vdW-DF2; 325 and 400 °C in r²SCAN+rVV10; 350 and 475 °C in optB88-vdW; 525 and 625 °C in RPBE the deposit's ratio of Si to Ni is over an eighth off 1, so some or all of it is another silicide or the metal, though it counts as NiSi. Any metal from the precursor by itself grows at this compound face's rates, though it would soon cover the face, so such growth may be false. The precursor's carbon has no sink in the model's main runs, so any that stays shuts the face, and limits the growth by assumption. A lack of deposition by the precursor alone, or a window's upper end, is therefore no sign that it's stable. In the other limit, if its carbon can also become graphite with no barrier, which may be too easy, the precursor alone first goes on depositing at 650 °C in rev-vdW-DF2. Each functional takes free Ni(tmeda)Cl2 at its own lowest spin, with 0 unpaired electrons in rev-vdW-DF2, but 2 in r²SCAN+rVV10 and 2 in RPBE. On the face they all began from rev-vdW-DF2's spin, so one that favours another may bind it too weakly, by up to several tenths of an eV. In rev-vdW-DF2 at 350 to 400 °C a dose converts or removes nearly all of the main solid in the one layer within reach, so with a deeper reach it might go on.", "rev-vdW-DF2": 598.0, "r²SCAN+rVV10": 598.0, "optB88-vdW": 623.0, "RPBE": 798.0}, {"member": "SiH3CH3", "note": "None up to 923 K in rev-vdW-DF2, r²SCAN+rVV10 and optB88-vdW. With shared crowding, 773 K. The cycles already deposit from 598 K in rev-vdW-DF2 (solid C), 623 K in r²SCAN+rVV10 (solid C) and 623 K in optB88-vdW (solid C), and only the favouring of that solid keeps this from counting. How much of it would form wasn't calculated. At 650 °C in RPBE the deposit's ratio of Si to Ni is over an eighth off 1, so some or all of it is another silicide or the metal, though it counts as NiSi. Any metal from the precursor by itself grows at this compound face's rates, though it would soon cover the face, so such growth may be false. The precursor's carbon has no sink in the model's main runs, so any that stays shuts the face, and limits the growth by assumption. A lack of deposition by the precursor alone, or a window's upper end, is therefore no sign that it's stable. In the other limit, if its carbon can also become graphite with no barrier, which may be too easy, the precursor alone first goes on depositing at 650 °C in rev-vdW-DF2. Each functional takes free Ni(tmeda)Cl2 at its own lowest spin, with 0 unpaired electrons in rev-vdW-DF2, but 2 in r²SCAN+rVV10 and 2 in RPBE. On the face they all began from rev-vdW-DF2's spin, so one that favours another may bind it too weakly, by up to several tenths of an eV. In rev-vdW-DF2 at 275 to 400 °C a dose converts or removes nearly all of the main solid in the one layer within reach, so with a deeper reach it might go on.", "RPBE": 923.0}, {"member": "SiH3Cl", "note": "None up to 923 K in RPBE. With shared crowding, 898 K. At 375 to 425 °C in rev-vdW-DF2; 375 and 425 to 450 °C in r²SCAN+rVV10; 350 to 425 °C in optB88-vdW the deposit's ratio of Si to Ni is over an eighth off 1, so some or all of it is another silicide or the metal, though it counts as NiSi. Any metal from the precursor by itself grows at this compound face's rates, though it would soon cover the face, so such growth may be false. The precursor's carbon has no sink in the model's main runs, so any that stays shuts the face, and limits the growth by assumption. A lack of deposition by the precursor alone, or a window's upper end, is therefore no sign that it's stable. In the other limit, if its carbon can also become graphite with no barrier, which may be too easy, the precursor alone first goes on depositing at 650 °C in rev-vdW-DF2. Each functional takes free Ni(tmeda)Cl2 at its own lowest spin, with 0 unpaired electrons in rev-vdW-DF2, but 2 in r²SCAN+rVV10 and 2 in RPBE. On the face they all began from rev-vdW-DF2's spin, so one that favours another may bind it too weakly, by up to several tenths of an eV. At 200 °C in rev-vdW-DF2; 225 °C in optB88-vdW the cycles don't settle, but swing, and their mean is given. Such swings need the model's uniform layer, and may not be real. In rev-vdW-DF2 at 300 to 400 °C a dose converts or removes nearly all of the main solid in the one layer within reach, so with a deeper reach it might go on.", "rev-vdW-DF2": 573.0, "r²SCAN+rVV10": 648.0, "optB88-vdW": 573.0}, {"member": "SiH3N(CH3)2", "note": "None up to 923 K in rev-vdW-DF2, r²SCAN+rVV10 and optB88-vdW. The cycles already deposit from 398 K in rev-vdW-DF2 (solid C) and 423 K in optB88-vdW (solid C), and only the favouring of that solid keeps this from counting. How much of it would form wasn't calculated. At 375 to 450 °C in RPBE the deposit's ratio of Si to Ni is over an eighth off 1, so some or all of it is another silicide or the metal, though it counts as NiSi. Any metal from the precursor by itself grows at this compound face's rates, though it would soon cover the face, so such growth may be false. The precursor's carbon has no sink in the model's main runs, so any that stays shuts the face, and limits the growth by assumption. A lack of deposition by the precursor alone, or a window's upper end, is therefore no sign that it's stable. In the other limit, if its carbon can also become graphite with no barrier, which may be too easy, the precursor alone first goes on depositing at 650 °C in rev-vdW-DF2. Each functional takes free Ni(tmeda)Cl2 at its own lowest spin, with 0 unpaired electrons in rev-vdW-DF2, but 2 in r²SCAN+rVV10 and 2 in RPBE. On the face they all began from rev-vdW-DF2's spin, so one that favours another may bind it too weakly, by up to several tenths of an eV.", "RPBE": 648.0}, {"member": "SiH4", "note": "With shared crowding, none. At 200 to 225 °C in rev-vdW-DF2; 275 °C in r²SCAN+rVV10; 225 to 250 °C in optB88-vdW; 400 to 425 and 575 to 600 °C in RPBE the deposit's ratio of Si to Ni is over an eighth off 1, so some or all of it is another silicide or the metal, though it counts as NiSi. Any metal from the precursor by itself grows at this compound face's rates, though it would soon cover the face, so such growth may be false. The precursor's carbon has no sink in the model's main runs, so any that stays shuts the face, and limits the growth by assumption. A lack of deposition by the precursor alone, or a window's upper end, is therefore no sign that it's stable. In the other limit, if its carbon can also become graphite with no barrier, which may be too easy, the precursor alone first goes on depositing at 650 °C in rev-vdW-DF2. Each functional takes free Ni(tmeda)Cl2 at its own lowest spin, with 0 unpaired electrons in rev-vdW-DF2, but 2 in r²SCAN+rVV10 and 2 in RPBE. On the face they all began from rev-vdW-DF2's spin, so one that favours another may bind it too weakly, by up to several tenths of an eV. In rev-vdW-DF2 at 200 to 400 °C a dose converts or removes nearly all of the main solid in the one layer within reach, so with a deeper reach it might go on.", "rev-vdW-DF2": 473.0, "r²SCAN+rVV10": 523.0, "optB88-vdW": 498.0, "RPBE": 673.0}, {"member": "SiH4 and then H2", "note": "With shared crowding, none. At 200 to 225 °C in rev-vdW-DF2; 275 °C in r²SCAN+rVV10; 225 to 250 °C in optB88-vdW; 400 to 425 and 575 to 600 °C in RPBE the deposit's ratio of Si to Ni is over an eighth off 1, so some or all of it is another silicide or the metal, though it counts as NiSi. Any metal from the precursor by itself grows at this compound face's rates, though it would soon cover the face, so such growth may be false. The precursor's carbon has no sink in the model's main runs, so any that stays shuts the face, and limits the growth by assumption. A lack of deposition by the precursor alone, or a window's upper end, is therefore no sign that it's stable. In the other limit, if its carbon can also become graphite with no barrier, which may be too easy, the precursor alone first goes on depositing at 650 °C in rev-vdW-DF2. Each functional takes free Ni(tmeda)Cl2 at its own lowest spin, with 0 unpaired electrons in rev-vdW-DF2, but 2 in r²SCAN+rVV10 and 2 in RPBE. On the face they all began from rev-vdW-DF2's spin, so one that favours another may bind it too weakly, by up to several tenths of an eV. At 175 °C in optB88-vdW the cycles don't settle, but swing, and their mean is given. Such swings need the model's uniform layer, and may not be real. In rev-vdW-DF2 at 200 to 400 °C a dose converts or removes nearly all of the main solid in the one layer within reach, so with a deeper reach it might go on.", "rev-vdW-DF2": 473.0, "r²SCAN+rVV10": 523.0, "optB88-vdW": 498.0, "RPBE": 673.0}, {"member": "SiHCl3 and then H2", "note": "None up to 923 K in rev-vdW-DF2, r²SCAN+rVV10, optB88-vdW and RPBE. Any metal from the precursor by itself grows at this compound face's rates, though it would soon cover the face, so such growth may be false. The precursor's carbon has no sink in the model's main runs, so any that stays shuts the face, and limits the growth by assumption. A lack of deposition by the precursor alone, or a window's upper end, is therefore no sign that it's stable. In the other limit, if its carbon can also become graphite with no barrier, which may be too easy, the precursor alone first goes on depositing at 650 °C in rev-vdW-DF2. Each functional takes free Ni(tmeda)Cl2 at its own lowest spin, with 0 unpaired electrons in rev-vdW-DF2, but 2 in r²SCAN+rVV10 and 2 in RPBE. On the face they all began from rev-vdW-DF2's spin, so one that favours another may bind it too weakly, by up to several tenths of an eV. In rev-vdW-DF2 at 250 to 400 °C a dose converts or removes nearly all of the main solid in the one layer within reach, so with a deeper reach it might go on."}], "agreement": {"all methods but RPBE": {"on_each_member's_sign": {"agree": 7, "disagree": 0}, "on_each_pair's_order": {"agree": 17, "disagree": 1, "too_close_to_tell": 3}}, "all methods": {"on_each_member's_sign": {"agree": 7, "disagree": 0}, "on_each_pair's_order": {"agree": 14, "disagree": 3, "too_close_to_tell": 4}}, "r²SCAN+rVV10 against rev-vdW-DF2": {"on_each_member's_sign": {"agree": 7, "disagree": 0}, "on_each_pair's_order": {"agree": 17, "disagree": 0, "too_close_to_tell": 4}, "mean_difference": 46.4, "mean_absolute_difference_as_percent_of_the_mean_size": 9.2, "mean_absolute_difference_in_changes_between_members_as_percent_of_their_mean_size": 27.7}, "optB88-vdW against rev-vdW-DF2": {"on_each_member's_sign": {"agree": 7, "disagree": 0}, "on_each_pair's_order": {"agree": 17, "disagree": 0, "too_close_to_tell": 4}, "mean_absolute_difference_as_percent_of_the_mean_size": 4.9, "mean_absolute_difference_in_changes_between_members_as_percent_of_their_mean_size": 12.8}, "RPBE against rev-vdW-DF2": {"on_each_member's_sign": {"agree": 5, "disagree": 0}, "on_each_pair's_order": {"agree": 5, "disagree": 2, "too_close_to_tell": 3}, "mean_difference": 230.0, "mean_absolute_difference_as_percent_of_the_mean_size": 49.1, "mean_absolute_difference_in_changes_between_members_as_percent_of_their_mean_size": 105.3}}}, {"quantity": "the width of the film's window of self-limited growth up to 400 °C, in K (25 for each temperature in it)", "methods_and_checks": ["Our own mean-field simulations of thermal ALD on one face of the film, every 25 °C from 50 to 650 °C, with rate constants from plane-wave DFT: rev-vdW-DF2's structures and vibrations, and each functional's single points. The model has only the film's own surface and buries free carbon only where a quantity says so, so it can miss the decomposition that ends a real window. It assumes that by-products never return, so that an uphill cycle can run, that a dose of Si or B limits itself, and that just one layer of a compound film can react in a cycle, and mixes freely. It also assumes that H and a co-reactant's own species don't crowd the precursor's, though in DFT's layers they do. Many windows rest on that, so a note gives rev-vdW-DF2's value with shared crowding where it differs. Each cycle has its own list of steps, whose choice can change a carbon-bearing precursor's growth hundreds of times, and decide whether there is any. A full layer can jam, since a step's products need their whole size in it, which can give a false lack of growth. Growth can be very sensitive to those sizes: making one residue 7% smaller cut one cycle's a hundredfold, and giving fragments that differ only in H their own sizes, in place of one, moved some onsets by over 200 K, in several functionals alike. Growth counts as the film's where it's near its composition, the precursor doesn't go on depositing with its residues, and no one foreign solid stays favoured, with over one atom a nm² of its foreign elements on the face, through all the doses (in unlimited growth, the precursor's) of the last cycle, or of most of the last ones where they swing. One usually is after some dose, so a real film may be impure. Growth doesn't count as self-limited where a longer dose of the precursor, or of a co-reactant with Al or Zn, was found to raise the deposit steeply, to several layers. All four functionals put every checked deposition from a halide, a carbonyl or RuO4 too far uphill, by about half of its enthalpy's mean size, so a lack of growth, or etching, may be false even where they agree. This model missed our pass mark against published processes (70% of each outcome right, and temperatures within 50 K, better than guessing their median and 75% in order). So did an earlier version, whose cases guided its changes. It ran at its own doses, on flat faces, and is fitted to no case, but wasn't built blind to any. Growth counted, self-limited or not, at any temperature that the paper tried, unless one foreign solid stayed favoured. The figures are rev-vdW-DF2's. Its new cases are too few for a pass. Of 6 processes that grew the metal, it grew it in 3, but all of those are just old cases with one more dose. In 6 that grew an oxide or a nitride, it grew no metal, but nothing else either. For 7 precursors, its temperatures of decomposition were a mean 219 K from the published ones (42% of the absolute temperature; +162 K with its sign), or 120 K (23%; +40 K) if their carbon can become graphite, against 85 K for guessing their median. Many of the published ones are only upper bounds, and one is disputed. On the old cases, which are no test of the changes, it grew the metal in 19 of the 24 that did (RPBE in 4, and rev-vdW-DF2 in 2 if every adsorbate crowds every other), and wrongly in 3 of the 11 that didn't. It was off by 78 K (16%; +58 K) in 18 lowest reported temperatures of growth, against 47 K for guessing, and by 267 K (50%; +255 K) in 8 of decomposition, or 126 K (24%; +37 K) with graphite, against 86 K. Temperatures outside 50 to 650 °C count as those ends, and without graphite 9 of the 15 precursors didn't decompose below 650 °C. Most of the processes that grew the metal burn the ligands of Ru, Rh or Ir, and none confirms the model's growth from a chloride, or of a silicide or an aluminide. The model also missed our pass mark on published processes for Co, Cu, Ni, Pt, W and four nitrides, with no silicide or aluminide among them. They were listed beforehand, but the model was then changed after runs on closely related cycles, and a few weren't calculated. In rev-vdW-DF2 it grew the metal in 13 of 15 that did (7 if every adsorbate crowds every other, and 4 in RPBE), though two of those were only a Cu precursor's own decomposition. The count stayed at 13 until more of nitrogen's steps were added, which made it 14, but that came after these results had been seen, so the gain is no test. It grew the metal in just 2 of 12 more that had been set aside as poorer tests. It grew a conducting nitride in 2 of 10 that did, and only from 450 °C. Of 28 that gave an oxide, another nitride or nothing, it wrongly grew the conductor in 11 (4 with that crowding), and nothing in 14. With O₂ or O₃ as the only co-reactant, all 12 processes of Co, Cu, Ni and W really gave oxides, but it gave the metal in 7. It was off by a mean 122 K (23% of the absolute temperature; +89 K with its sign) in 11 lowest reported temperatures of growth, most of all on the nitrides, against 79 K for guessing their median. In 11 temperatures of decomposition, many only bounds and none on Cu or Ni, it was off by 264 K (51%; +264 K), or 135 K (26%; +84 K) with graphite, against 66 K. Those figures count as 650 °C the 2 that didn't grow below that, and the 7 that didn't decompose (1 with graphite)."], "members": [{"member": "Si2Cl6 and then H2", "note": "Any metal from the precursor by itself grows at this compound face's rates, though it would soon cover the face, so such growth may be false. The precursor's carbon has no sink in the model's main runs, so any that stays shuts the face, and limits the growth by assumption. A lack of deposition by the precursor alone, or a window's upper end, is therefore no sign that it's stable. In the other limit, if its carbon can also become graphite with no barrier, which may be too easy, the precursor alone first goes on depositing at 650 °C in rev-vdW-DF2. Each functional takes free Ni(tmeda)Cl2 at its own lowest spin, with 0 unpaired electrons in rev-vdW-DF2, but 2 in r²SCAN+rVV10 and 2 in RPBE. On the face they all began from rev-vdW-DF2's spin, so one that favours another may bind it too weakly, by up to several tenths of an eV. In rev-vdW-DF2 at 200 to 225 °C a dose converts or removes nearly all of the main solid in the one layer within reach, so with a deeper reach it might go on.", "rev-vdW-DF2": 0.0, "r²SCAN+rVV10": 0.0, "optB88-vdW": 0.0, "RPBE": 0.0}, {"member": "Si2H6", "note": "With shared crowding, 0 K. At 125 °C in rev-vdW-DF2; 525 to 550 and 650 °C in RPBE the deposit's ratio of Si to Ni is over an eighth off 1, so some or all of it is another silicide or the metal, though it counts as NiSi. Any metal from the precursor by itself grows at this compound face's rates, though it would soon cover the face, so such growth may be false. The precursor's carbon has no sink in the model's main runs, so any that stays shuts the face, and limits the growth by assumption. A lack of deposition by the precursor alone, or a window's upper end, is therefore no sign that it's stable. In the other limit, if its carbon can also become graphite with no barrier, which may be too easy, the precursor alone first goes on depositing at 650 °C in rev-vdW-DF2. Each functional takes free Ni(tmeda)Cl2 at its own lowest spin, with 0 unpaired electrons in rev-vdW-DF2, but 2 in r²SCAN+rVV10 and 2 in RPBE. On the face they all began from rev-vdW-DF2's spin, so one that favours another may bind it too weakly, by up to several tenths of an eV. In rev-vdW-DF2 at 175 to 400 °C a dose converts or removes nearly all of the main solid in the one layer within reach, so with a deeper reach it might go on.", "rev-vdW-DF2": 50.0, "RPBE": 0.0}, {"member": "Si3H8", "note": "With shared crowding, 0 K. At 275 and 500 to 650 °C in RPBE the deposit's ratio of Si to Ni is over an eighth off 1, so some or all of it is another silicide or the metal, though it counts as NiSi. Any metal from the precursor by itself grows at this compound face's rates, though it would soon cover the face, so such growth may be false. The precursor's carbon has no sink in the model's main runs, so any that stays shuts the face, and limits the growth by assumption. A lack of deposition by the precursor alone, or a window's upper end, is therefore no sign that it's stable. In the other limit, if its carbon can also become graphite with no barrier, which may be too easy, the precursor alone first goes on depositing at 650 °C in rev-vdW-DF2. Each functional takes free Ni(tmeda)Cl2 at its own lowest spin, with 0 unpaired electrons in rev-vdW-DF2, but 2 in r²SCAN+rVV10 and 2 in RPBE. On the face they all began from rev-vdW-DF2's spin, so one that favours another may bind it too weakly, by up to several tenths of an eV."}, {"member": "SiCl4 and then H2", "note": "Any metal from the precursor by itself grows at this compound face's rates, though it would soon cover the face, so such growth may be false. The precursor's carbon has no sink in the model's main runs, so any that stays shuts the face, and limits the growth by assumption. A lack of deposition by the precursor alone, or a window's upper end, is therefore no sign that it's stable. In the other limit, if its carbon can also become graphite with no barrier, which may be too easy, the precursor alone first goes on depositing at 650 °C in rev-vdW-DF2. Each functional takes free Ni(tmeda)Cl2 at its own lowest spin, with 0 unpaired electrons in rev-vdW-DF2, but 2 in r²SCAN+rVV10 and 2 in RPBE. On the face they all began from rev-vdW-DF2's spin, so one that favours another may bind it too weakly, by up to several tenths of an eV.", "rev-vdW-DF2": 0.0, "r²SCAN+rVV10": 0.0, "optB88-vdW": 0.0, "RPBE": 0.0}, {"member": "SiH2Cl2", "note": "With shared crowding, 0 K. At 350 °C in rev-vdW-DF2; 425 to 475 °C in r²SCAN+rVV10 the deposit's ratio of Si to Ni is over an eighth off 1, so some or all of it is another silicide or the metal, though it counts as NiSi. Any metal from the precursor by itself grows at this compound face's rates, though it would soon cover the face, so such growth may be false. The precursor's carbon has no sink in the model's main runs, so any that stays shuts the face, and limits the growth by assumption. A lack of deposition by the precursor alone, or a window's upper end, is therefore no sign that it's stable. In the other limit, if its carbon can also become graphite with no barrier, which may be too easy, the precursor alone first goes on depositing at 650 °C in rev-vdW-DF2. Each functional takes free Ni(tmeda)Cl2 at its own lowest spin, with 0 unpaired electrons in rev-vdW-DF2, but 2 in r²SCAN+rVV10 and 2 in RPBE. On the face they all began from rev-vdW-DF2's spin, so one that favours another may bind it too weakly, by up to several tenths of an eV. At 200 °C in optB88-vdW, where no growth is given, Ni starts to deposit within 200 more cycles, though perhaps not as the pure film. A functional was run so long at one temperature at most, so growth may start late at others too. At 200 °C in rev-vdW-DF2 the cycles don't settle, but swing, and their mean is given. Such swings need the model's uniform layer, and may not be real. In rev-vdW-DF2 at 350 to 400 °C a dose converts or removes nearly all of the main solid in the one layer within reach, so with a deeper reach it might go on.", "rev-vdW-DF2": 75.0, "r²SCAN+rVV10": 0.0, "optB88-vdW": 50.0, "RPBE": 0.0}, {"member": "SiH2I2", "note": "With shared crowding, 75 K. At 325 and 475 °C in rev-vdW-DF2; 325 and 400 °C in r²SCAN+rVV10; 350 and 475 °C in optB88-vdW; 525 and 625 °C in RPBE the deposit's ratio of Si to Ni is over an eighth off 1, so some or all of it is another silicide or the metal, though it counts as NiSi. Any metal from the precursor by itself grows at this compound face's rates, though it would soon cover the face, so such growth may be false. The precursor's carbon has no sink in the model's main runs, so any that stays shuts the face, and limits the growth by assumption. A lack of deposition by the precursor alone, or a window's upper end, is therefore no sign that it's stable. In the other limit, if its carbon can also become graphite with no barrier, which may be too easy, the precursor alone first goes on depositing at 650 °C in rev-vdW-DF2. Each functional takes free Ni(tmeda)Cl2 at its own lowest spin, with 0 unpaired electrons in rev-vdW-DF2, but 2 in r²SCAN+rVV10 and 2 in RPBE. On the face they all began from rev-vdW-DF2's spin, so one that favours another may bind it too weakly, by up to several tenths of an eV. In rev-vdW-DF2 at 350 to 400 °C a dose converts or removes nearly all of the main solid in the one layer within reach, so with a deeper reach it might go on.", "optB88-vdW": 75.0, "RPBE": 0.0}, {"member": "SiH3CH3", "note": "At 650 °C in RPBE the deposit's ratio of Si to Ni is over an eighth off 1, so some or all of it is another silicide or the metal, though it counts as NiSi. Any metal from the precursor by itself grows at this compound face's rates, though it would soon cover the face, so such growth may be false. The precursor's carbon has no sink in the model's main runs, so any that stays shuts the face, and limits the growth by assumption. A lack of deposition by the precursor alone, or a window's upper end, is therefore no sign that it's stable. In the other limit, if its carbon can also become graphite with no barrier, which may be too easy, the precursor alone first goes on depositing at 650 °C in rev-vdW-DF2. Each functional takes free Ni(tmeda)Cl2 at its own lowest spin, with 0 unpaired electrons in rev-vdW-DF2, but 2 in r²SCAN+rVV10 and 2 in RPBE. On the face they all began from rev-vdW-DF2's spin, so one that favours another may bind it too weakly, by up to several tenths of an eV. In rev-vdW-DF2 at 275 to 400 °C a dose converts or removes nearly all of the main solid in the one layer within reach, so with a deeper reach it might go on.", "rev-vdW-DF2": 0.0, "r²SCAN+rVV10": 0.0, "optB88-vdW": 0.0, "RPBE": 0.0}, {"member": "SiH3Cl", "note": "With shared crowding, 0 K. At 375 to 425 °C in rev-vdW-DF2; 375 and 425 to 450 °C in r²SCAN+rVV10; 350 to 425 °C in optB88-vdW the deposit's ratio of Si to Ni is over an eighth off 1, so some or all of it is another silicide or the metal, though it counts as NiSi. Any metal from the precursor by itself grows at this compound face's rates, though it would soon cover the face, so such growth may be false. The precursor's carbon has no sink in the model's main runs, so any that stays shuts the face, and limits the growth by assumption. A lack of deposition by the precursor alone, or a window's upper end, is therefore no sign that it's stable. In the other limit, if its carbon can also become graphite with no barrier, which may be too easy, the precursor alone first goes on depositing at 650 °C in rev-vdW-DF2. Each functional takes free Ni(tmeda)Cl2 at its own lowest spin, with 0 unpaired electrons in rev-vdW-DF2, but 2 in r²SCAN+rVV10 and 2 in RPBE. On the face they all began from rev-vdW-DF2's spin, so one that favours another may bind it too weakly, by up to several tenths of an eV. At 200 °C in rev-vdW-DF2; 225 °C in optB88-vdW the cycles don't settle, but swing, and their mean is given. Such swings need the model's uniform layer, and may not be real. In rev-vdW-DF2 at 300 to 400 °C a dose converts or removes nearly all of the main solid in the one layer within reach, so with a deeper reach it might go on.", "rev-vdW-DF2": 125.0, "r²SCAN+rVV10": 50.0, "optB88-vdW": 125.0, "RPBE": 0.0}, {"member": "SiH3N(CH3)2", "note": "At 375 to 450 °C in RPBE the deposit's ratio of Si to Ni is over an eighth off 1, so some or all of it is another silicide or the metal, though it counts as NiSi. Any metal from the precursor by itself grows at this compound face's rates, though it would soon cover the face, so such growth may be false. The precursor's carbon has no sink in the model's main runs, so any that stays shuts the face, and limits the growth by assumption. A lack of deposition by the precursor alone, or a window's upper end, is therefore no sign that it's stable. In the other limit, if its carbon can also become graphite with no barrier, which may be too easy, the precursor alone first goes on depositing at 650 °C in rev-vdW-DF2. Each functional takes free Ni(tmeda)Cl2 at its own lowest spin, with 0 unpaired electrons in rev-vdW-DF2, but 2 in r²SCAN+rVV10 and 2 in RPBE. On the face they all began from rev-vdW-DF2's spin, so one that favours another may bind it too weakly, by up to several tenths of an eV.", "rev-vdW-DF2": 0.0, "r²SCAN+rVV10": 0.0, "optB88-vdW": 0.0, "RPBE": 50.0}, {"member": "SiH4", "note": "With shared crowding, 0 K. At 200 to 225 °C in rev-vdW-DF2; 275 °C in r²SCAN+rVV10; 225 to 250 °C in optB88-vdW; 400 to 425 and 575 to 600 °C in RPBE the deposit's ratio of Si to Ni is over an eighth off 1, so some or all of it is another silicide or the metal, though it counts as NiSi. Any metal from the precursor by itself grows at this compound face's rates, though it would soon cover the face, so such growth may be false. The precursor's carbon has no sink in the model's main runs, so any that stays shuts the face, and limits the growth by assumption. A lack of deposition by the precursor alone, or a window's upper end, is therefore no sign that it's stable. In the other limit, if its carbon can also become graphite with no barrier, which may be too easy, the precursor alone first goes on depositing at 650 °C in rev-vdW-DF2. Each functional takes free Ni(tmeda)Cl2 at its own lowest spin, with 0 unpaired electrons in rev-vdW-DF2, but 2 in r²SCAN+rVV10 and 2 in RPBE. On the face they all began from rev-vdW-DF2's spin, so one that favours another may bind it too weakly, by up to several tenths of an eV. In rev-vdW-DF2 at 200 to 400 °C a dose converts or removes nearly all of the main solid in the one layer within reach, so with a deeper reach it might go on.", "rev-vdW-DF2": 50.0, "r²SCAN+rVV10": 50.0, "optB88-vdW": 50.0}, {"member": "SiH4 and then H2", "note": "With shared crowding, 0 K. At 200 to 225 °C in rev-vdW-DF2; 275 °C in r²SCAN+rVV10; 225 to 250 °C in optB88-vdW; 400 to 425 and 575 to 600 °C in RPBE the deposit's ratio of Si to Ni is over an eighth off 1, so some or all of it is another silicide or the metal, though it counts as NiSi. Any metal from the precursor by itself grows at this compound face's rates, though it would soon cover the face, so such growth may be false. The precursor's carbon has no sink in the model's main runs, so any that stays shuts the face, and limits the growth by assumption. A lack of deposition by the precursor alone, or a window's upper end, is therefore no sign that it's stable. In the other limit, if its carbon can also become graphite with no barrier, which may be too easy, the precursor alone first goes on depositing at 650 °C in rev-vdW-DF2. Each functional takes free Ni(tmeda)Cl2 at its own lowest spin, with 0 unpaired electrons in rev-vdW-DF2, but 2 in r²SCAN+rVV10 and 2 in RPBE. On the face they all began from rev-vdW-DF2's spin, so one that favours another may bind it too weakly, by up to several tenths of an eV. At 175 °C in optB88-vdW the cycles don't settle, but swing, and their mean is given. Such swings need the model's uniform layer, and may not be real. In rev-vdW-DF2 at 200 to 400 °C a dose converts or removes nearly all of the main solid in the one layer within reach, so with a deeper reach it might go on.", "rev-vdW-DF2": 50.0, "r²SCAN+rVV10": 50.0, "optB88-vdW": 50.0}, {"member": "SiHCl3 and then H2", "note": "Any metal from the precursor by itself grows at this compound face's rates, though it would soon cover the face, so such growth may be false. The precursor's carbon has no sink in the model's main runs, so any that stays shuts the face, and limits the growth by assumption. A lack of deposition by the precursor alone, or a window's upper end, is therefore no sign that it's stable. In the other limit, if its carbon can also become graphite with no barrier, which may be too easy, the precursor alone first goes on depositing at 650 °C in rev-vdW-DF2. Each functional takes free Ni(tmeda)Cl2 at its own lowest spin, with 0 unpaired electrons in rev-vdW-DF2, but 2 in r²SCAN+rVV10 and 2 in RPBE. On the face they all began from rev-vdW-DF2's spin, so one that favours another may bind it too weakly, by up to several tenths of an eV. In rev-vdW-DF2 at 250 to 400 °C a dose converts or removes nearly all of the main solid in the one layer within reach, so with a deeper reach it might go on.", "rev-vdW-DF2": 0.0, "r²SCAN+rVV10": 0.0, "optB88-vdW": 0.0, "RPBE": 0.0}]}]}